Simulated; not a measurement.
{"film": "amorphous In–Ga oxide (In:Ga = 1:1)", "defect": "an oxygen vacancy", "series": "Oxygen vacancies in amorphous In–Ga oxide (In:Ga = 1:1), from site to site", "method": "Plane-wave PAW DFT in our DFT code, at the one k-point (¼, ¼, ¼) and at the film's own fixed lattice. r²SCAN found the structures, with the middle of a smooth cutoff at 330 eV in the searches and then at 540 eV. HSE06, DD-PBE0 and HISS are single points at those structures, at 510 eV. DD-PBE0 has 1/ε∞ = 0.275 of exact exchange, by the film's calculated ε∞, and HISS is a double range-separated hybrid. An even number of electrons was relaxed without spin, and then tested for a lower magnetic state in r²SCAN, but in the hybrids only at saddles with a narrow gap. \"HSE06, relaxed\" is no single point, but has each structure converged again in HSE06. At each charge DFT relaxed starting structures about the site, and for a full shell that stayed there a learned potential proposed more. The lowest form at the site was taken, which needn't be the lowest in the cell. Where hops were searched, it then settled, step by step, into any lower minimum that it reaches with its electrons kept, either over less than 0.2 eV or, if that minimum is no hop away, by a way no higher than its lowest hop. Values are for the settled form unless they say otherwise. A vacancy lies at that O site of the perfect film which is left over when all O are matched to those by the least movement, so it can move while trapped electrons stay on some of the same metals. An ionised one often settles at another site, and its main level then includes that move. Annealing, which wasn't done, would let an ionised one find lower sites and the glass close up further about it, and so raise its levels. A hop moves an O or H by over 1.5 Å to another site, or changes what an H is bonded to. It keeps any trapped electrons at every minimum and saddle on its way, and in r²SCAN has a barrier back of at least 0.15 eV. Its barrier is r²SCAN's highest saddle over the start, with no zero-point energy or correction for images. Where it has several, those within 0.1 eV of that one were tested too, and some lower ones, as where its prefactor is large. Its rate adds the waiting time over any of them that lengthens the wait by a quarter or more in some method. An untested one may still be the slowest. A rate is along that one way, and counts no time in any minimum but the start. A hop's end may fall further. A single hop may be undone, so these aren't the activation energies of diffusion. Climbing-image nudged elastic bands (NEBs) ran towards the likeliest neighbouring minima. A saddle was sought at each hump, and any that converged was relaxed down both sides, until saddles, or NEBs with no hump, joined the two ends, or a few rounds had run. The lowest hops found are given, with each sort of end in turn. Rates are from harmonic transition-state theory with quantum modes and no thermal expansion, times Skodje and Truhlar's tunnelling factor for a parabolic barrier. A prefactor is one saddle's rate divided by exp(−barrier/kT), so it includes the zero-point energy, which the barrier leaves out. Every method's rate has r²SCAN's prefactor, in which any other mode within 15 cm⁻¹ of zero counts as 15. The modes are the whole cell's, at the lower cutoff. Structures and charges are r²SCAN's. In, Ga and Zn count as bonded to O within 2.65, 2.35 and 2.5 Å, and to H within 2.45, 2.2 and 2.25. A bond to O is broken or made if it passes that by 0.15 Å on both sides. Coordinates are in Å from the O, the vacant site, the H or the middle of two H.", "film's_making": "The film is modelled by 8 cubic, periodic and stoichiometric cells of 180 atoms, with no surface and no hydrogen of their own. A learned potential cooled each from a melt, at 10 K/ps from 1,900 to 700 K, at no pressure. r²SCAN relaxed the cells to zero pressure, though a cube keeps a shear stress of about 1 GPa, and aged them: it put a vacancy (neutral, and +2) or a proton at each O, or a hydride beside each metal atom, relaxed, undid that and relaxed again, and kept any form that was over 0.04 eV lower with no O–O or metal–metal bond. A wider search can still find lower ones. A sputtered or ALD film isn't made so, and its structure may differ.", "known_errors": "At 34 sites r²SCAN's search was repeated with twice the effort and another seed. Of their 50 lowest barriers, 37 stayed within 0.05 eV. The rest moved by a median of 24%, and three several-fold, mostly as the defect began in another form. At the full cutoff and with opposite finite differences, 12 hops' r²SCAN prefactors moved by 0.08 of a decade (root mean square; 20%), but the harmonic approximation itself wasn't tested. Converged again in cells eight times as large, in r²SCAN at the lower cutoff, 61 barriers moved by 0.10 eV (root mean square; 12% of their mean), and most where the defect rearranges the film widely. Nine more had saddles whose filled level lay over r²SCAN's conduction edge or within 0.3 eV of it, and at least four of those ionised. Even with their electrons kept at the defect, the nine fell by 25% on average (17% in HSE06 at those structures), and two by over 75%. At the same structures, 31 r²SCAN barriers differed in VASP by 0.05 eV (root mean square; 6%). Against the RPA at the same structures, 36 barriers of defects with H were on average 12% lower in r²SCAN, and 7 to 8% in HSE06 and DD-PBE0, while HISS's scattered by 12%. For 24 of bare vacancies, the root mean square difference was 5% in HSE06 and DD-PBE0, 10% in r²SCAN and 14% in HISS. ", "lab_check": "We found no measured barrier or rate that is known to be this defect's, so these values are unchecked. Models of films' anneals and transistors' drift that were built on like calculations have missed their tests against measurements.", "cell": {"atoms": "In36 Ga36 O108", "side_Å": 13.21, "film's_density_g/cm³": 6.02}, "site": "cell 5, site 125 (InGa2), an O that was chosen at random, apart from its cell's others", "charges": [{"charge": "+2", "start": {"vacant_O_site_in_the_perfect_film": {"its_metals_(and_how_many_O_each_has)": "Ga at 1.84 Å (4 O), Ga at 1.85 Å (4 O), In at 2.18 Å (5 O)", "Bader_charge_e": -1.33, "electron's_potential_energy_over_the_mean_at_O_eV": -0.23}}, "search": "11 relaxations at neighbouring places, 27 NEBs and 35 saddles", "hops": [{"hop": "the vacancy moves", "saddles_on_the_way": 2, "film's_change": {"furthest_move": "O by 1.60 Å", "move_over_0.5_Å": "8 O and 2 Ga", "bonds_broken": "4 In–O and 3 Ga–O", "bonds_made": "2 In–O and 2 Ga–O"}, "saddle": {"its_unstable_mode_moves_most": "O", "moving_O's_metals": "In at 2.07 Å (4 O), In at 2.13 Å (5 O), In at 2.40 Å (6 O)", "atoms_within_3.5_Å_of_the_moving_O_xyz": "O 0.00 0.00 0.00; In -0.26 -2.04 -0.26; In 1.33 1.44 0.81; In 0.18 0.51 -2.34; Ga -1.52 0.78 1.91; O -0.66 2.22 1.37; O -2.22 1.06 -1.54; O 0.29 2.50 -1.65; O 0.33 -1.90 -2.32; O -2.11 -1.90 -1.11; Ga -3.07 -0.37 -0.73; O 2.38 0.22 2.14; O 1.18 -2.90 0.85; O -3.04 0.05 1.16; In -1.38 2.99 -0.44; O 3.01 1.47 -0.52; In 2.85 -1.55 1.12; O 2.94 -1.50 -0.98", "imaginary_wavenumber_cm⁻¹": 159}, "end": {"metals_about_the_emptied_site": "In3"}, "end_over_the_start_eV": {"r²SCAN": -0.12, "HSE06": -0.08, "DD-PBE0": -0.05, "HISS": 0.03, "HSE06, relaxed": -0.12}, "barrier_eV": {"r²SCAN": 0.58, "HSE06": 0.6, "DD-PBE0": 0.61, "HISS": 0.6, "HSE06, relaxed": 0.6}, "barrier's_range_across_methods": {"eV": 0.03, "percent_of_their_mean": 5}, "zero-point_change_eV": 0.0, "rates": {"100 °C": {"prefactor_THz": 3.4, "log10_of_the_rate_per_second": {"r²SCAN": 4.7, "HSE06": 4.4, "DD-PBE0": 4.3, "HISS": 4.5, "HSE06, relaxed": 4.4}, "range_in_decades": 0.4}, "250 °C": {"prefactor_THz": 3.6, "log10_of_the_rate_per_second": {"r²SCAN": 7.0, "HSE06": 6.8, "DD-PBE0": 6.7, "HISS": 6.8, "HSE06, relaxed": 6.8}, "range_in_decades": 0.3}, "400 °C": {"prefactor_THz": 3.8, "log10_of_the_rate_per_second": {"r²SCAN": 8.2, "HSE06": 8.1, "DD-PBE0": 8.0, "HISS": 8.1, "HSE06, relaxed": 8.1}, "range_in_decades": 0.2}}}, {"hop": "the vacancy moves", "saddles_on_the_way": 2, "film's_change": {"furthest_move": "O by 2.01 Å", "move_over_0.5_Å": "5 O and 2 Ga", "bonds_broken": "3 In–O and 2 Ga–O", "bonds_made": "2 Ga–O"}, "saddle": {"its_unstable_mode_moves_most": "O", "moving_O's_metals": "Ga at 1.81 Å (4 O), In at 1.97 Å (4 O)", "atoms_within_3.5_Å_of_the_moving_O_xyz": "O 0.00 0.00 0.00; Ga -0.99 1.34 -0.71; In 1.90 -0.28 -0.45; O -1.22 2.11 1.03; O -1.78 -1.97 -1.12; O -0.03 2.53 -1.75; O -0.86 -2.20 2.00; Ga -2.13 -2.21 0.62; O -2.69 0.97 -1.36; Ga 0.30 2.57 1.87; O -2.82 -0.61 1.37; O 2.80 1.58 -0.72; O 2.23 -0.52 -2.53; Ga -1.73 -0.71 2.86", "imaginary_wavenumber_cm⁻¹": 80}, "end": {"metals_about_the_emptied_site": "In2Ga"}, "end_over_the_start_eV": {"r²SCAN": 0.09, "HSE06": -0.06, "DD-PBE0": -0.08, "HISS": -0.28, "HSE06, relaxed": -0.07}, "barrier_eV": {"r²SCAN": 0.75, "HSE06": 0.63, "DD-PBE0": 0.61, "HISS": 0.43, "HSE06, relaxed": 0.61}, "barrier's_range_across_methods": {"eV": 0.32, "percent_of_their_mean": 54}, "zero-point_change_eV": 0.04, "rates": {"100 °C": {"prefactor_THz": 23.0, "log10_of_the_rate_per_second": {"r²SCAN": 3.2, "HSE06": 4.9, "DD-PBE0": 5.2, "HISS": 7.6, "HSE06, relaxed": 5.1}, "range_in_decades": 4.4}, "250 °C": {"prefactor_THz": 32.0, "log10_of_the_rate_per_second": {"r²SCAN": 6.3, "HSE06": 7.4, "DD-PBE0": 7.7, "HISS": 9.4, "HSE06, relaxed": 7.6}, "range_in_decades": 3.1}, "400 °C": {"prefactor_THz": 38.0, "log10_of_the_rate_per_second": {"r²SCAN": 8.0, "HSE06": 8.9, "DD-PBE0": 9.0, "HISS": 10.4, "HSE06, relaxed": 9.0}, "range_in_decades": 2.4}}}, {"hop": "the vacancy moves", "saddles_on_the_way": 3, "at_the_highest": "a rearrangement on the way", "film's_change": {"furthest_move": "O by 3.27 Å", "move_over_0.5_Å": "5 O and 2 Ga", "bonds_broken": "1 In–O and 7 Ga–O", "bonds_made": "1 In–O and 2 Ga–O"}, "saddle": {"its_unstable_mode_moves_most": "O", "moving_O's_metals": "In at 2.03 Å (4 O), In at 2.19 Å (5 O)", "atoms_within_3.5_Å_of_the_moving_O_xyz": "O 0.00 0.00 0.00; In -1.00 0.69 -1.62; In 1.96 0.98 -0.05; Ga 0.42 -2.39 -0.36; Ga -1.40 0.54 2.15; O -1.02 -1.21 2.27; O 2.33 -0.21 1.76; O -1.39 -2.62 -0.18; O 1.43 -1.99 -1.83; O 2.12 1.02 -2.17; O -0.48 2.67 -1.79; O -0.06 1.34 3.03; O 1.54 2.83 0.83; Ga -2.28 -2.22 1.36", "imaginary_wavenumber_cm⁻¹": 150}, "end": {"metals_about_the_emptied_site": "Ga4"}, "end_over_the_start_eV": {"r²SCAN": -0.38, "HSE06": -0.65, "DD-PBE0": -0.72, "HISS": -1.14, "HSE06, relaxed": -0.67}, "barrier_eV": {"r²SCAN": 1.1, "HSE06": 1.04, "DD-PBE0": 1.03, "HISS": 0.94, "HSE06, relaxed": 1.03}, "barrier's_range_across_methods": {"eV": 0.17, "percent_of_their_mean": 16}, "zero-point_change_eV": 0.03, "rates": {"100 °C": {"prefactor_THz": 3.4, "log10_of_the_rate_per_second": {"r²SCAN": -2.3, "HSE06": -1.5, "DD-PBE0": -1.4, "HISS": -0.1, "HSE06, relaxed": -1.4}, "range_in_decades": 2.2}, "250 °C": {"prefactor_THz": 4.5, "log10_of_the_rate_per_second": {"r²SCAN": 2.0, "HSE06": 2.6, "DD-PBE0": 2.7, "HISS": 3.6, "HSE06, relaxed": 2.7}, "range_in_decades": 1.6}, "400 °C": {"prefactor_THz": 5.0, "log10_of_the_rate_per_second": {"r²SCAN": 4.5, "HSE06": 4.9, "DD-PBE0": 5.0, "HISS": 5.7, "HSE06, relaxed": 5.0}, "range_in_decades": 1.2}}}]}, {"charge": "0", "start": {"vacant_O_site_in_the_perfect_film": {"its_metals_(and_how_many_O_each_has)": "Ga at 1.84 Å (4 O), Ga at 1.85 Å (4 O), In at 2.18 Å (5 O)", "Bader_charge_e": -1.33, "electron's_potential_energy_over_the_mean_at_O_eV": -0.23}, "trapped_electrons": {"of_the_highest_filled_level": "In with 3 O has 21% (and gains 0.68 e), Ga with 3 O has 18% (and gains 0.53 e)", "closest_of_those_metals": "In–Ga at 2.57 Å, against 3.54 in the perfect film"}}, "search": "12 relaxations at neighbouring places, 24 NEBs and 26 saddles", "ionising": "It can give electrons to the conduction band. In r²SCAN the lowest such way found has its top 1.36 eV over the start. That is only an upper bound, and has no rate, since the band lies well over its true edge at this k-point.", "hops": [{"hop": "the vacancy moves", "saddles_on_the_way": 6, "film's_change": {"furthest_move": "O by 2.80 Å", "move_over_0.5_Å": "11 O, 5 Ga and 1 In", "bonds_broken": "4 In–O and 7 Ga–O", "bonds_made": "2 In–O and 7 Ga–O"}, "saddle": {"its_unstable_mode_moves_most": "O", "moving_O's_metals": "Ga at 1.98 Å (4 O), In at 2.02 Å (4 O), In at 2.24 Å (5 O)", "atoms_within_3.5_Å_of_the_moving_O_xyz": "O 0.00 0.00 0.00; Ga -1.03 -0.07 1.69; In -0.65 -0.04 -1.91; In 2.22 0.04 -0.33; O 2.04 -1.89 0.56; O -0.75 -1.88 2.06; Ga -1.83 2.19 0.52; O 2.15 1.92 0.54; O 0.33 0.41 2.89; O 0.24 1.77 -2.33; In 1.02 3.03 -0.82; In 1.30 -1.60 2.67", "imaginary_wavenumber_cm⁻¹": 164}, "end": {"trapped_electrons": {"of_the_highest_filled_level": "In with 4 O has 19% (and gains 0.55 e), In with 4 O has 13% (and gains 0.41 e)", "closest_of_those_metals": "In–In at 2.91 Å, against 3.37 in the perfect film"}, "metals_about_the_emptied_site": "In2Ga"}, "end_over_the_start_eV": {"r²SCAN": -0.62, "HSE06": -0.49, "DD-PBE0": -0.44, "HISS": -0.25, "HSE06, relaxed": -0.51}, "barrier_eV": {"r²SCAN": 1.24, "HSE06": 1.54, "DD-PBE0": 1.69, "HISS": 2.08, "HSE06, relaxed": 1.55}, "barrier's_range_across_methods": {"eV": 0.83, "percent_of_their_mean": 51}, "zero-point_change_eV": -0.07, "other_saddles_that_slow_it": [{"over_r²SCAN's_highest_eV": {"r²SCAN": 0.0, "HSE06": -0.41, "DD-PBE0": -0.57, "HISS": -1.08}, "imaginary_wavenumber_cm⁻¹": 104, "zero-point_change_eV": 0.07, "prefactor_THz": {"100 °C": 0.17, "250 °C": 0.24, "400 °C": 0.28}}], "rates": {"100 °C": {"prefactor_THz": 510.0, "log10_of_the_rate_per_second": {"DD-PBE0": -8.1, "HISS": -13.3}, "range_in_decades": 5.3}, "250 °C": {"prefactor_THz": 400.0, "log10_of_the_rate_per_second": {"DD-PBE0": -1.6, "HISS": -5.4}, "range_in_decades": 3.8}, "400 °C": {"prefactor_THz": 360.0, "log10_of_the_rate_per_second": {"DD-PBE0": 1.9, "HISS": -1.0}, "range_in_decades": 2.9}}, "notes": ["At the saddle, in r²SCAN, HSE06 and relaxed HSE06, the highest filled level lies over the conduction edge or within 0.3 eV of it, so in a larger cell the band may take its electrons.", "At the end, in r²SCAN, the highest filled level lies over the conduction edge or within 0.3 eV of it, so in a larger cell the band may take its electrons.", "Its rates count the other saddle given too, while the barrier and the prefactor beside them are those of r²SCAN's highest alone. A height over it is from single points at both saddles, as the search left them, with spin tested only at a narrow gap."]}]}], "note_on_the_runs": "A run of rough relaxations has up to four, with the time of all and the steps of the longest.", "run_times": ["rough r²SCAN relaxations of a search, in our DFT code, 6 runs (179 atoms): 371 to 559 s each on 8 vCPUs (AMD EPYC).", "rough r²SCAN bands, with their saddles and descents, in our DFT code, 51 runs (179 atoms): 178 to 2,602 s each on 8 vCPUs (AMD EPYC, Intel Xeon).", "r²SCAN saddle search and single point, in our DFT code, 5 runs (179 atoms): 354 to 509 s each on 8 vCPUs (AMD EPYC).", "single points in HSE06, DD-PBE0, HISS, with the search for lower states, in our DFT code, 8 runs (179 atoms): 37 to 126 s each on one H200.", "HSE06 saddle search and single point, in our DFT code, 4 runs (179 atoms): 28 to 36 s each on one H200.", "r²SCAN relaxation and single point, in our DFT code, 4 runs (179 atoms): 270 to 366 s each on 8 vCPUs (AMD EPYC, Intel Xeon).", "HSE06 relaxation and single point, in our DFT code, 4 runs (179 atoms): 20 to 22 s each on one H200.", "the whole cell's rough r²SCAN force constants, by finite differences, in our DFT code, 6 runs (179 atoms): 166 to 180 s each on one H200.", "the whole cell's rough r²SCAN force constants, by finite differences, in our DFT code, 2 runs (179 atoms): 192 to 217 s each on one H100.", "single points in r²SCAN, HSE06, DD-PBE0, HISS, with the search for lower states, in our DFT code, 4 runs (179 atoms): 41 to 154 s each on one H100."]}